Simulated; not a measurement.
{"film": "NiAl", "about": "The clean faces of a conductor for atomic layer deposition.", "method": "Plane-wave PAW DFT, with no Hubbard U or spin–orbit coupling. rev-vdW-DF2 made the structures, and the other functionals are single points on those. Each energy had a search for lower electronic states, and is extrapolated to no smearing. optB88-vdW is close kin to rev-vdW-DF2, so their agreement shows little, and RPBE has no dispersion, which leaves layered and molecular crystals strained or unbound. Each slab is at least 12 Å thick, with the same ending on both sides and its middle held, and was shaken and relaxed in the face's smallest cell, so no larger reconstruction was searched. optB88-vdW and RPBE have spin on a slab only where rev-vdW-DF2 found a moment. Only up to nine faces with the smallest cells were tried, and none whose two sides can't be alike. Surface energies are at the middle of the range of chemical potentials, whose limits are where the film lies beside its neighbours among the solids that were calculated, by each functional's static energies. The indices are those of a cell with sides of 2.881, 2.881 and 2.881 Å.", "lab_check": "These surface energies and work functions haven't been checked against measurements.", "crystal_in_rev-vdW-DF2": {"space_group": "Pm-3m (221)", "cell_of_the_indices": {"a_Å": 2.881, "b_Å": 2.881, "c_Å": 2.881, "alpha": 90.0, "beta": 90.0, "gamma": 90.0}}, "Al-poor_and_rich_neighbours": {"rev-vdW-DF2": ["Ni5Al3", "Ni2Al3"], "r²SCAN+rVV10": ["Ni5Al3", "Ni3Al4"], "optB88-vdW": ["Ni5Al3", "Ni2Al3"], "RPBE": ["Ni5Al3", "Ni3Al4"]}, "faces": [{"face": "(110)", "outer_planes_as_cut_with_their_depths_in_Å": "AlNi 0.0; AlNi 2.0; AlNi 4.1; AlNi 6.1", "cell_in_Å²": 11.7, "surface_energy_in_J/m²": {"rev-vdW-DF2": 1.75, "r²SCAN+rVV10": 2.02, "optB88-vdW": 1.61, "RPBE": 1.38}, "work_function_in_eV": {"rev-vdW-DF2": 4.9, "r²SCAN+rVV10": 4.88, "optB88-vdW": 4.9, "RPBE": 4.63}, "largest_move_in_rev-vdW-DF2_in_Å": 0.1}, {"face": "(210), ending 2", "outer_planes_as_cut_with_their_depths_in_Å": "Al 0.0; Ni 0.6; Al 1.3; Ni 1.9", "cell_in_Å²": 18.6, "surface_energy_in_J/m²": {"rev-vdW-DF2": 1.97, "r²SCAN+rVV10": 2.23, "optB88-vdW": 1.85, "RPBE": 1.67}, "rev-vdW-DF2_at_the_Al-poor_and_rich_limits": [2.08, 1.85], "work_function_in_eV": {"rev-vdW-DF2": 4.47, "r²SCAN+rVV10": 4.42, "optB88-vdW": 4.48, "RPBE": 4.22}, "largest_move_in_rev-vdW-DF2_in_Å": 0.15}, {"face": "(111), ending 2", "outer_planes_as_cut_with_their_depths_in_Å": "Al 0.0; Ni 0.8; Al 1.7; Ni 2.5", "cell_in_Å²": 14.4, "surface_energy_in_J/m²": {"rev-vdW-DF2": 1.99, "r²SCAN+rVV10": 2.29, "optB88-vdW": 1.87, "RPBE": 1.72}, "rev-vdW-DF2_at_the_Al-poor_and_rich_limits": [2.14, 1.85], "work_function_in_eV": {"rev-vdW-DF2": 4.5, "r²SCAN+rVV10": 4.45, "optB88-vdW": 4.52, "RPBE": 4.25}, "largest_move_in_rev-vdW-DF2_in_Å": 0.08}, {"face": "(211)", "outer_planes_as_cut_with_their_depths_in_Å": "AlNi 0.0; AlNi 1.2; AlNi 2.4; AlNi 3.5", "cell_in_Å²": 20.3, "surface_energy_in_J/m²": {"rev-vdW-DF2": 2.1, "r²SCAN+rVV10": 2.41, "optB88-vdW": 1.95, "RPBE": 1.75}, "work_function_in_eV": {"rev-vdW-DF2": 4.61, "r²SCAN+rVV10": 4.51, "optB88-vdW": 4.63, "RPBE": 4.31}, "largest_move_in_rev-vdW-DF2_in_Å": 0.21}, {"face": "(100), ending 2", "outer_planes_as_cut_with_their_depths_in_Å": "Al 0.0; Ni 1.4; Al 2.9; Ni 4.3", "cell_in_Å²": 8.3, "surface_energy_in_J/m²": {"rev-vdW-DF2": 2.21, "r²SCAN+rVV10": 2.44, "optB88-vdW": 2.14, "RPBE": 1.97}, "rev-vdW-DF2_at_the_Al-poor_and_rich_limits": [2.46, 1.96], "work_function_in_eV": {"rev-vdW-DF2": 4.16, "r²SCAN+rVV10": 4.05, "optB88-vdW": 4.17, "RPBE": 3.9}, "largest_move_in_rev-vdW-DF2_in_Å": 0.05, "magnetic_in": ["r²SCAN+rVV10"]}, {"face": "(111), ending 1", "outer_planes_as_cut_with_their_depths_in_Å": "Ni 0.0; Al 0.8; Ni 1.7; Al 2.5", "cell_in_Å²": 14.4, "surface_energy_in_J/m²": {"rev-vdW-DF2": 2.34, "r²SCAN+rVV10": 2.7, "optB88-vdW": 2.15, "RPBE": 1.94}, "rev-vdW-DF2_at_the_Al-poor_and_rich_limits": [2.19, 2.48], "work_function_in_eV": {"rev-vdW-DF2": 4.62, "r²SCAN+rVV10": 4.48, "optB88-vdW": 4.63, "RPBE": 4.25}, "largest_move_in_rev-vdW-DF2_in_Å": 0.27}, {"face": "(210), ending 1", "outer_planes_as_cut_with_their_depths_in_Å": "Ni 0.0; Al 0.6; Ni 1.3; Al 1.9", "cell_in_Å²": 18.6, "surface_energy_in_J/m²": {"rev-vdW-DF2": 2.37, "r²SCAN+rVV10": 2.72, "optB88-vdW": 2.19, "RPBE": 1.93}, "rev-vdW-DF2_at_the_Al-poor_and_rich_limits": [2.25, 2.48], "work_function_in_eV": {"rev-vdW-DF2": 4.77, "r²SCAN+rVV10": 4.62, "optB88-vdW": 4.78, "RPBE": 4.41}, "largest_move_in_rev-vdW-DF2_in_Å": 0.17}, {"face": "(100), ending 1", "outer_planes_as_cut_with_their_depths_in_Å": "Ni 0.0; Al 1.4; Ni 2.9; Al 4.3", "cell_in_Å²": 8.3, "surface_energy_in_J/m²": {"rev-vdW-DF2": 2.8, "r²SCAN+rVV10": 3.19, "optB88-vdW": 2.59, "RPBE": 2.28}, "rev-vdW-DF2_at_the_Al-poor_and_rich_limits": [2.55, 3.05], "work_function_in_eV": {"rev-vdW-DF2": 4.94, "r²SCAN+rVV10": 4.66, "optB88-vdW": 4.96, "RPBE": 4.49}, "largest_move_in_rev-vdW-DF2_in_Å": 0.1, "magnetic_in": ["r²SCAN+rVV10"]}], "lowest": {"rev-vdW-DF2": "(110)", "r²SCAN+rVV10": "(110)", "optB88-vdW": "(110)", "RPBE": "(110)"}, "lowest_slab_in_rev-vdW-DF2": {"cell": {"a_Å": 2.881, "b_Å": 4.074, "c_Å": 26.0, "alpha": 90.0, "beta": 90.0, "gamma": 90.0}, "fractional_positions": "Al 0.4995 0.9975 0.2270; Ni 0.9995 0.4975 0.2346; Al 0.4995 0.4976 0.3087; Ni 0.9994 0.9973 0.3098; Al 0.4997 0.9988 0.3876; Ni 0.9997 0.4987 0.3869; Al 0.5000 0.5000 0.4658; Ni 0.0000 0.0000 0.4658; Al 0.5001 0.9991 0.5441; Ni 0.0000 0.4990 0.5448; Al 0.5005 0.4981 0.6230; Ni 0.0004 0.9980 0.6219; Al 0.5004 0.9978 0.7048; Ni 0.0006 0.4978 0.6972"}, "run_times": ["rev-vdW-DF2 relaxation of a slab, 8 runs (11 to 24 atoms): 15 to 37 s each on 16 vCPUs (AMD EPYC).", "rev-vdW-DF2 single point, with a search for lower electronic states, 8 runs (11 to 24 atoms): 26 to 56 s each on 16 vCPUs (AMD EPYC).", "r²SCAN+rVV10 single point, with a search for lower electronic states, 8 runs (11 to 24 atoms): 87 to 139 s each on 16 vCPUs (AMD EPYC).", "optB88-vdW single point, with a search for lower electronic states, 8 runs (11 to 24 atoms): 6 to 19 s each on 16 vCPUs (AMD EPYC).", "RPBE single point, with a search for lower electronic states, 8 runs (11 to 24 atoms): 7 to 14 s each on 16 vCPUs (AMD EPYC)."]}